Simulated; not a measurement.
{"formula": "SrZr6O2F22", "space_group": "P6_3mc", "property": "orbital make-up of the electronic states", "method": {"name": "r²SCAN, with Löwdin's projections of the states", "program": "our DFT code", "known_error": "In our tests on 61 crystals, our DFT code and VASP agreed within 0.05 eV on a centre and 1 point on a share nine times in ten, but another choice of orbitals often changes a share by 10 to 60% of itself, and typically moves a centre by 0.1 eV, or by 0.3 for an early metal's d and 0.7 for a metal's p."}, "notes": ["Our DFT code projects the states on free atoms' orbitals, made orthogonal by Löwdin's method, and our own script averages over energy, so counts and shares are approximate.", "A shell's centre is the mean energy of the middle 80% of its filled states, over all its element's atoms, and its marks are the means around their 10% and 90% points. Its count includes its share of the bonds, so a formally empty shell has one too.", "What a shell has below the lowest energy that is counted, as in the 2s bands of N, O and F, is left out, so its count can be short.", "Energies are from the valence-band top, and states are counted down to −12 eV. A shell may have gaps between its marks, so its centre is a mean and needn't be a level. Weight in a distant band can pull a mark far out, and the centre too.", "The shares of the highest filled and the lowest empty state are means over any states that are degenerate with them. Those within 0.3 eV can differ, since a flatter band nearby can outweigh that state.", "The rest of the states lies in shells that aren't named, such as most elements' outer s, or in no orbital, as between the atoms. Most metals' empty p shells aren't projected on, so their neighbours' counts and shares take in part of that weight.", "The empty d shell of Sr is projected on for the shares, and not for the counts.", "The d shell of Sr is wide enough to take in part of the neighbours' states, so its weight in the filled states can be too high.", "The remaining notes are on the crystal's structure and ground state.", "The gap of a halide in r²SCAN is typically 25 to 35% too narrow, by our tests."], "values": {"filled_shells": {"Zr 4d": {"electrons_per_atom": 1.5, "centre_eV": -3.89, "lower_mark_eV": -5.0, "upper_mark_eV": -1.5}, "O 2p": {"electrons_per_atom": 4.9, "centre_eV": -1.33, "lower_mark_eV": -3.9, "upper_mark_eV": -0.1}, "F 2p": {"electrons_per_atom": 5.6, "centre_eV": -2.8, "lower_mark_eV": -4.6, "upper_mark_eV": -1.2}}, "shares_within_0.3_eV_of_the_valence_band_top_percent": {"O 2p": 73, "F 2p": 20, "Zr 4d": 6, "the rest": 1}, "shares_within_0.3_eV_of_the_conduction_band_bottom_percent": {"Zr 4d": 90, "F 2p": 7, "the rest": 2}, "shares_of_the_highest_filled_state_percent": {"O 2p": 73, "F 2p": 20, "Zr 4d": 6, "the rest": 1}, "shares_of_the_lowest_empty_state_percent": {"Zr 4d": 89, "F 2p": 8, "the rest": 2}}, "structure": {"cell": {"a": 7.51, "c": 15.03}, "sites": [["Sr", "2b", "1/3", "2/3", 0.0069], ["Zr", "6c", 0.1731, 0.8269, 0.3751], ["Zr", "6c", 0.1791, 0.8209, 0.652], ["O", "2b", "1/3", "2/3", 0.3535], ["O", "2b", "1/3", "2/3", 0.6772], ["F", "2a", 0, 0, 0.3074], ["F", "6c", 0.1135, 0.8865, 0.118], ["F", "6c", 0.1244, 0.8756, 0.9275], ["F", "6c", 0.1971, 0.8029, 0.5148], ["F", "6c", 0.4918, 0.5082, 0.1143], ["F", "6c", 0.493, 0.507, 0.9114], ["F", "12d", 0.0019, 0.331, 0.7635]], "relaxed_in": "r²SCAN", "starting_structure": "a guess, made by putting other elements into another crystal's structure, and relaxing or resizing it with learned potentials"}, "ground_state": {"method": "r²SCAN", "program": "our DFT code", "energy_above_hull_meV_per_atom": 0, "magnetic_order": "none"}, "run_times": {"this_property": ["Our DFT code, r²SCAN single point with density of states, 2 runs (62 atoms, 48 k-points, 324-point k-mesh for the density of states): 6.4 to 8.5 min each on 16 vCPUs (Intel Xeon).", "Of these, the runs added for the analysis of the shells (methods run: r²SCAN) used 1.7 vCPU-hours.", "Of these, the runs added for the analysis of the band edges (methods run: r²SCAN) used 2.3 vCPU-hours.", "A calculation may also rest on runs that weren't added for it."]}}